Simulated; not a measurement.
{"formula": "NbPd12Al3", "space_group": "P4/mmm", "property": "Bader charges", "method": {"name": "r²SCAN, with Bader's analysis of the density", "program": "our DFT code", "known_error": "In our tests on over 100 crystals, our DFT code's and VASP's mean charges of an element differed by 0.01 e in the median, and by about 0.3 e at most, in perchlorates, where our DFT code's match a calculation with all the electrons."}, "notes": ["Sites are numbered by element in the order of the structure's list, and are given only where an element's atoms differ by 0.05 e or more.", "A Bader charge is not an oxidation state: in a salt it's usually smaller, and in an alloy it also counts how the atoms share the space.", "Our own script averages the atoms' charges, and gives any maximum of the density on a bond between two like atoms of a non-metal or metalloid to those atoms.", "Electrons between the atoms, as in an electride, count as an atom's unless the density has a maximum there."], "values": {"mean_charges_e": {"Nb": 1.55, "Pd": -0.55, "Al": 1.69}, "charges_of_unlike_sites_e": {"Pd1": -0.46, "Pd2": -0.56, "Pd3": -0.58, "Pd4": -0.46, "Pd5": -0.65}, "mean_basin_volumes_Å3": {"Nb": 12.4, "Pd": 16.7, "Al": 7.6}}, "structure": {"cell": {"a": 3.898, "c": 15.495}, "sites": [["Nb", "1a", 0, 0, 0], ["Pd", "1c", 0.5, 0.5, 0], ["Pd", "1d", 0.5, 0.5, 0.5], ["Pd", "2h", 0.5, 0.5, 0.2503], ["Pd", "4i", 0, 0.5, 0.1253], ["Pd", "4i", 0, 0.5, 0.3757], ["Al", "1b", 0, 0, 0.5], ["Al", "2g", 0, 0, 0.2583]], "relaxed_in": "r²SCAN", "starting_structure": "a guess, made by putting other elements into a known structure and scaling its cell"}, "ground_state": {"method": "r²SCAN", "program": "our DFT code", "energy_above_hull_meV_per_atom": 21, "magnetic_order": "none"}, "run_times": {"this_property": ["Our DFT code, r²SCAN single point with Bader charges (16 atoms, 864 k-points): 16 s on 16 vCPUs (AMD EPYC)."]}}